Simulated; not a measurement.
{"material": "Pmn2₁ Cu₂MgSiS₄(010) on P-4m2 CdZnTe₂(100) [zincblende (110)]", "family": "junctions of semiconductors and insulators", "design": {"substrate": "CdZnTe2", "film": "Cu2MgSiS4", "fit": 1}, "method": "One abrupt interface between two stoichiometric slabs in vacuum, at 0 K, with the film strained to the substrate. Indices are on the axes of each space group's standard setting. Each crystal was relaxed beforehand in r²SCAN+rVV10 in VASP. The learned potential PET-MAD ranked its faces and endings, and with D3 chose the arrangement, and but for magnetic metals and some other magnets set the film's thinning and inner displacements and each slab's far face, which DFT holds as they are. r²SCAN+rVV10 in our DFT code (PAW, 480 eV, dipole correction) relaxed up to 6 Å on each side of the interface, and the same atoms of each slab alone, for up to three pairs of endings. The values are those of the pair with the highest work of separation less the cost of its two cuts, which is the potential's less what the bare slabs gain in DFT. Band edges are those of the unstrained bulk crystals in HSE06, plus any spin–orbit shift from r²SCAN in VASP, lined up by the atoms' potentials in each slab's middle, and followed to the interface along any field there.", "check_against_measurements": {"summary": "The valence offsets were compared with published measurements on 103 pairs, whatever face was measured, and the conduction offsets on 40, many of them derived from measured gaps. They were 0.91 and 0.93 eV off (root mean square). Half of the valence offsets were within 0.38 eV, but 19 missed by over 1 eV, and the worst by 3.9 eV. Sorted afterwards, those with a face that is said to be made neutral by a partly filled plane, or with a warning of a field, did no better than predicting no change, and those with a gap of over 6 eV were about 1.2 eV off. The work and the dipole are unchecked. About a fifth of the library was added after this comparison: most of its magnets, ordered alloys and semimetals, every crystal of over 24 atoms, and those with Pr, Nd or a noble gas.", "properties": {"valence offset": {"bar": "missed, with a mean error in a change of 0.92 eV, against a bar of 0.35 and 1.76 for predicting no change", "least_change_taken_as_resolved": "0.95 eV"}, "conduction offset": {"bar": "missed, with a mean error in a change of 0.70 eV, against a bar of 0.35 and 1.42 for predicting no change", "least_change_taken_as_resolved": "0.95 eV"}}}, "warnings": ["Under this face, CdZnTe₂'s ordered cell has planes with unlike shares of Cd and Zn, where a random alloy's are alike. So its bare levels and the values belong to this ordering and ending, and needn't be the alloy's.", "CdZnTe₂ is a small ordered cell, which stands for a crystal whose mixed atoms are usually disordered. Its gap and band edges may differ from a random one's by a few tenths of an eV.", "Nothing tests how far the two crystals would react in time, or whether this interface could be grown. Other faces, endings or oxygen contents can give very different values."], "substrate": {"formula": "CdZnTe2", "space_group": "P-4m2", "lattice_lengths_A": [4.431, 4.431, 6.381], "face": "(100)", "cells_in_the_ending": 1, "outer_planes_before_relaxing": "CdTe, ZnTe at 2.2 Å", "on_the_relaxed_bare_face": "each element's outermost atom lies at a depth of 0.0 Å for Te, 0.7 Å for Cd and 2.3 Å for Zn", "hse06_gap_eV": 1.53, "r2scan_rvv10_gap_without_spin_orbit_coupling_eV": 1.36, "spin_orbit_coupling_included": true, "bare_ionisation_energy_eV": 5.32, "bare_electron_affinity_eV": 3.79}, "film": {"formula": "Cu2MgSiS4", "space_group": "Pmn2_1", "lattice_lengths_A": [7.507, 6.385, 6.154], "face": "(010)", "cells_in_the_ending": 1, "outer_planes_before_relaxing": "Cu₂S₂, MgSiS at 1.0 Å, S at 1.3 Å", "on_the_relaxed_bare_face": "each element's outermost atom lies at a depth of 0.0 Å for S, 0.6 Å for Cu, 1.0 Å for Si and 1.2 Å for Mg", "note": "The lattice lengths are the unstrained crystal's, and the bare levels the strained film's.", "hse06_gap_eV": 3.11, "r2scan_rvv10_gap_without_spin_orbit_coupling_eV": 2.24, "spin_orbit_coupling_included": true, "bare_ionisation_energy_eV": 6.0, "bare_electron_affinity_eV": 2.89}, "fit": "3 cells of Cu₂MgSiS₄(010) on 5 of CdZnTe₂(100), with [001] along [001], in 141.3 Å² and 244 atoms; the film is strained by +3.7% and −1.6% in the plane and −0.5% along its normal", "values": {"valence_offset_eV": -0.68, "conduction_offset_eV": 0.9, "work_of_separation_J_per_m2": 0.49, "shortest_distance_across_A": 2.63, "interface_dipole_eV": -0.0, "alignment": "straddling (type I), with the lower conduction edge in CdZnTe₂ and the higher valence edge in CdZnTe₂"}, "standard_errors": {}, "definitions": {"valence_offset_eV": "The film's valence edge less the substrate's.", "conduction_offset_eV": "The film's conduction edge less the substrate's.", "work_of_separation_J_per_m2": "The energy to part the interface into two relaxed slabs, with the film still strained.", "shortest_distance_across_A": "The shortest distance between an atom of the substrate and one of the film.", "interface_dipole_eV": "How far joining raises the film's levels against the substrate's, from where a common vacuum level puts them."}, "search": ["the learned potential PET-MAD, with D3's dispersion, relaxed 32 placings of 2 pairs of endings, and has a work of separation of 0.51 J/m² for this one", "CdZnTe₂ ends, before relaxing and in one cell of its face, in CdTe, ZnTe at 2.2 Å", "Cu₂MgSiS₄ ends, before relaxing and in one cell of its face, in Cu₂S₂, MgSiS at 1.0 Å, S at 1.3 Å", "CdZnTe₂'s indices are on its ordered cell's axes, and its (100) is the (110) face of its parent zincblende"], "other_endings": ["in the same DFT with CdZnTe₂ ending in ZnTe, CdTe at 2.2 Å, which ranks 0.09 J/m² behind: valence offset −0.60 eV, conduction offset +0.98 eV, dipole −0.02 eV and work of separation 0.40 J/m², with a bare ionisation energy of 5.42 eV for CdZnTe₂ and S–Zn nearest across (its joined cell's furthest atom, of Zn, moved 0.70 Å)"], "bonding": "shortest distance across 2.63 Å (Cu–Te, the film's atom first); contacts within 1.17 times their covalent radii and 0.7 Å of both atoms' shortest: Cu–Te 3.5 per nm² at 2.63–2.89 Å, S–Cd 2.8 per nm² at 2.77–2.84 Å", "structure": {"cell_A": [[0.0, 6.381, 0.0], [-22.153, 0.0, 0.0], [0.0, 0.0, 53.76]], "symbols": "Zn Te Cd Te Zn Te Cd Te Zn Te Cd Te Zn Te Cd Te Zn Te Cd Te Zn Te Cd Te Zn Te Cd Te Zn Te Cd Te Zn Te Cd Te Zn Te Cd Te Zn Te Cd Te Zn Te Cd Te Zn Te Cd Te Zn Te Cd Te Zn Te Cd Te Zn Te Cd Te Zn Te Cd Te Zn Te Cd Te Zn Te Cd Te Zn Te Cd Te Zn Te Cd Te Zn Te Cd Te Zn Te Cd Te Zn Te Cd Te Zn Te Cd Te S S Cu Cu S Si Mg S S Mg Si S Cu Cu S S S S Cu Cu S Si Mg S S Mg Si S Cu Cu S S S S Cu Cu S Si Mg S S Mg Si S Cu Cu S S S S Cu Cu S Si Mg S S Mg Si S Cu Cu S S S S Cu Cu S Si Mg S S Mg Si S Cu Cu S S S S Cu Cu S Si Mg S S Mg Si S Cu Cu S S S S Cu Cu S Si Mg S S Mg Si S Cu Cu S S S S Cu Cu S Si Mg S S Mg Si S Cu Cu S S S S Cu Cu S Si Mg S S Mg Si S Cu Cu S S", "substrate_atoms": 100, "positions_from_the_learned_potential_A": [[-15.51, 2.78, 7.96], [-17.72, 1.64, 7.17], [-17.72, 0.09, 9.51], [-15.51, 4.72, 9.68], [-15.51, 3.19, 11.83], [-17.72, 1.73, 11.83], [-17.72, 0.0, 14.05], [-15.51, 4.65, 14.05], [-15.51, 3.19, 16.27], [-17.72, 1.73, 16.27], [-17.72, 0.0, 18.48], [-15.51, 4.65, 18.48], [-15.51, 3.19, 20.7], [-17.72, 1.73, 20.7], [-17.69, 0.03, 22.93], [-15.49, 4.66, 22.89], [-15.49, 3.23, 25.12], [-17.71, 1.79, 25.13], [-17.6, 0.01, 27.25], [-15.46, 4.61, 27.34], [-11.08, 2.78, 7.96], [-13.29, 1.64, 7.17], [-13.29, 0.09, 9.51], [-11.08, 4.72, 9.68], [-11.08, 3.19, 11.83], [-13.29, 1.73, 11.83], [-13.29, 0.0, 14.05], [-11.08, 4.65, 14.05], [-11.08, 3.19, 16.27], [-13.29, 1.73, 16.27], [-13.29, 0.0, 18.48], [-11.08, 4.65, 18.48], [-11.08, 3.19, 20.7], [-13.29, 1.73, 20.7], [-13.28, 6.37, 22.9], [-11.06, 4.65, 22.88], [-11.08, 3.13, 25.04], [-13.31, 1.7, 25.14], [-13.15, 6.22, 27.21], [-11.11, 4.35, 27.33], [-6.65, 2.78, 7.96], [-8.86, 1.64, 7.17], [-8.86, 0.09, 9.51], [-6.65, 4.72, 9.68], [-6.65, 3.19, 11.83], [-8.86, 1.73, 11.83], [-8.86, 0.0, 14.05], [-6.65, 4.65, 14.05], [-6.65, 3.19, 16.27], [-8.86, 1.73, 16.27], [-8.86, 0.0, 18.48], [-6.65, 4.65, 18.48], [-6.65, 3.19, 20.7], [-8.86, 1.73, 20.7], [-8.84, 0.0, 22.92], [-6.65, 4.63, 22.91], [-6.65, 3.17, 25.14], [-8.85, 1.66, 25.18], [-8.95, 6.13, 27.25], [-6.61, 4.54, 27.38], [-2.22, 2.78, 7.96], [-4.43, 1.64, 7.17], [-4.43, 0.09, 9.51], [-2.22, 4.72, 9.68], [-2.22, 3.19, 11.83], [-4.43, 1.73, 11.83], [-4.43, 0.0, 14.05], [-2.22, 4.65, 14.05], [-2.22, 3.19, 16.27], [-4.43, 1.73, 16.27], [-4.43, 0.0, 18.48], [-2.22, 4.65, 18.48], [-2.22, 3.19, 20.7], [-4.43, 1.73, 20.7], [-4.45, 6.38, 22.91], [-2.21, 4.69, 22.87], [-2.24, 3.24, 25.09], [-4.42, 1.74, 25.12], [-4.46, 6.32, 27.24], [-2.2, 4.62, 27.29], [-19.94, 2.78, 7.96], [-0.0, 1.64, 7.17], [-22.15, 0.09, 9.51], [-19.94, 4.72, 9.68], [-19.94, 3.19, 11.83], [0.0, 1.73, 11.83], [0.0, 0.0, 14.05], [-19.94, 4.65, 14.05], [-19.94, 3.19, 16.27], [0.0, 1.73, 16.27], [0.0, 0.0, 18.48], [-19.94, 4.65, 18.48], [-19.94, 3.19, 20.7], [0.0, 1.73, 20.7], [-22.14, 0.03, 22.92], [-19.92, 4.69, 22.88], [-19.88, 3.29, 25.13], [-22.13, 1.86, 25.08], [-22.14, 6.14, 26.82], [-19.87, 4.7, 27.31], [-20.22, 4.56, 46.59], [-16.26, 4.56, 46.59], [-20.14, 0.28, 45.93], [-16.35, 0.28, 45.93], [-21.94, 1.62, 45.74], [-21.93, 3.81, 45.58], [-18.24, 3.82, 45.36], [-18.24, 1.3, 45.28], [-21.93, 4.44, 43.51], [-21.93, 0.56, 43.48], [-18.24, 0.61, 43.24], [-18.24, 4.84, 43.12], [-20.1, 3.72, 42.34], [-16.37, 3.73, 42.35], [-19.96, 1.42, 42.25], [-16.52, 1.43, 42.25], [-20.22, 4.61, 40.2], [-16.25, 4.61, 40.21], [-20.09, 0.53, 40.13], [-16.42, 0.55, 40.12], [-21.93, 1.65, 39.3], [-21.93, 3.8, 39.19], [-18.23, 3.77, 39.02], [-18.25, 1.28, 38.95], [-21.94, 4.47, 37.16], [-21.92, 0.58, 37.1], [-18.23, 0.61, 36.92], [-18.24, 4.83, 36.82], [-20.11, 3.74, 35.99], [-16.4, 3.72, 35.99], [-19.94, 1.42, 35.91], [-16.53, 1.42, 35.91], [-20.24, 4.62, 33.84], [-16.24, 4.6, 33.84], [-20.08, 0.54, 33.77], [-16.38, 0.51, 33.78], [-21.94, 1.66, 32.98], [-21.94, 3.8, 32.8], [-18.25, 3.75, 32.69], [-18.22, 1.27, 32.64], [-21.97, 4.45, 30.76], [-21.93, 0.57, 30.8], [-18.29, 0.62, 30.61], [-18.18, 4.83, 30.51], [-20.02, 3.67, 29.76], [-16.34, 3.68, 29.67], [-19.98, 1.39, 29.58], [-16.61, 1.4, 29.5], [-12.84, 4.56, 46.59], [-8.87, 4.56, 46.59], [-12.76, 0.28, 45.93], [-8.97, 0.28, 45.93], [-14.55, 1.62, 45.74], [-14.55, 3.81, 45.58], [-10.85, 3.82, 45.36], [-10.86, 1.3, 45.28], [-14.54, 4.44, 43.51], [-14.55, 0.56, 43.48], [-10.86, 0.61, 43.24], [-10.86, 4.84, 43.12], [-12.72, 3.72, 42.34], [-8.99, 3.73, 42.35], [-12.57, 1.42, 42.25], [-9.14, 1.43, 42.25], [-12.84, 4.61, 40.2], [-8.87, 4.61, 40.21], [-12.71, 0.53, 40.13], [-9.03, 0.55, 40.12], [-14.55, 1.65, 39.3], [-14.54, 3.8, 39.19], [-10.85, 3.77, 39.02], [-10.87, 1.28, 38.95], [-14.56, 4.47, 37.16], [-14.54, 0.58, 37.1], [-10.85, 0.61, 36.92], [-10.86, 4.83, 36.82], [-12.73, 3.74, 35.99], [-9.01, 3.72, 35.99], [-12.56, 1.42, 35.91], [-9.14, 1.42, 35.91], [-12.87, 4.63, 33.89], [-8.84, 4.64, 33.91], [-12.7, 0.55, 33.78], [-9.01, 0.56, 33.77], [-14.54, 1.63, 32.93], [-14.53, 3.79, 32.83], [-10.85, 3.76, 32.87], [-10.86, 1.29, 32.61], [-14.46, 4.42, 30.78], [-14.64, 0.54, 30.74], [-10.87, 0.58, 30.6], [-10.84, 4.81, 30.69], [-12.51, 3.59, 29.73], [-9.09, 3.54, 30.01], [-12.6, 1.32, 29.53], [-9.15, 1.34, 29.53], [-5.45, 4.56, 46.59], [-1.49, 4.56, 46.59], [-5.37, 0.28, 45.93], [-1.58, 0.28, 45.93], [-7.17, 1.62, 45.74], [-7.16, 3.81, 45.58], [-3.47, 3.82, 45.36], [-3.48, 1.3, 45.28], [-7.16, 4.44, 43.51], [-7.16, 0.56, 43.48], [-3.47, 0.61, 43.24], [-3.47, 4.84, 43.12], [-5.33, 3.72, 42.34], [-1.61, 3.73, 42.35], [-5.19, 1.42, 42.25], [-1.75, 1.43, 42.25], [-5.45, 4.61, 40.2], [-1.48, 4.61, 40.21], [-5.32, 0.53, 40.13], [-1.65, 0.55, 40.12], [-7.17, 1.65, 39.3], [-7.16, 3.8, 39.19], [-3.47, 3.77, 39.02], [-3.48, 1.28, 38.95], [-7.17, 4.47, 37.16], [-7.15, 0.58, 37.1], [-3.46, 0.61, 36.92], [-3.47, 4.83, 36.82], [-5.34, 3.74, 35.99], [-1.63, 3.72, 35.99], [-5.17, 1.42, 35.91], [-1.76, 1.42, 35.91], [-5.45, 4.62, 33.87], [-1.48, 4.62, 33.85], [-5.32, 0.54, 33.77], [-1.64, 0.54, 33.76], [-7.17, 1.66, 32.94], [-7.16, 3.81, 32.88], [-3.46, 3.76, 32.7], [-3.49, 1.28, 32.62], [-7.2, 4.47, 30.85], [-7.1, 0.59, 30.75], [-3.43, 0.62, 30.58], [-3.59, 4.84, 30.52], [-5.41, 3.68, 29.63], [-1.76, 3.66, 29.75], [-5.12, 1.4, 29.48], [-1.74, 1.37, 29.55]], "relaxed_positions_A": [[-15.51, 2.78, 7.96], [-17.72, 1.64, 7.17], [-17.72, 0.09, 9.51], [-15.51, 4.72, 9.68], [-15.51, 3.19, 11.83], [-17.72, 1.73, 11.83], [-17.72, 0.0, 14.05], [-15.51, 4.65, 14.05], [-15.51, 3.19, 16.27], [-17.72, 1.73, 16.27], [-17.72, 0.0, 18.48], [-15.51, 4.65, 18.48], [-15.51, 3.19, 20.7], [-17.72, 1.73, 20.7], [-17.7, 0.03, 22.93], [-15.5, 4.66, 22.89], [-15.48, 3.23, 25.12], [-17.7, 1.79, 25.13], [-17.62, 0.01, 27.25], [-15.47, 4.63, 27.34], [-11.08, 2.78, 7.96], [-13.29, 1.64, 7.17], [-13.29, 0.09, 9.51], [-11.08, 4.72, 9.68], [-11.08, 3.19, 11.83], [-13.29, 1.73, 11.83], [-13.29, 0.0, 14.05], [-11.08, 4.65, 14.05], [-11.08, 3.19, 16.27], [-13.29, 1.73, 16.27], [-13.29, 0.0, 18.48], [-11.08, 4.65, 18.48], [-11.08, 3.19, 20.7], [-13.29, 1.73, 20.7], [-13.28, 6.37, 22.9], [-11.06, 4.66, 22.88], [-11.08, 3.14, 25.02], [-13.3, 1.69, 25.14], [-13.14, 6.23, 27.22], [-11.1, 4.35, 27.32], [-6.65, 2.78, 7.96], [-8.86, 1.64, 7.17], [-8.86, 0.09, 9.51], [-6.65, 4.72, 9.68], [-6.65, 3.19, 11.83], [-8.86, 1.73, 11.83], [-8.86, 0.0, 14.05], [-6.65, 4.65, 14.05], [-6.65, 3.19, 16.27], [-8.86, 1.73, 16.27], [-8.86, 0.0, 18.48], [-6.65, 4.65, 18.48], [-6.65, 3.19, 20.7], [-8.86, 1.73, 20.7], [-8.84, 0.0, 22.92], [-6.65, 4.63, 22.92], [-6.65, 3.18, 25.14], [-8.85, 1.66, 25.19], [-8.96, 6.15, 27.26], [-6.62, 4.55, 27.38], [-2.22, 2.78, 7.96], [-4.43, 1.64, 7.17], [-4.43, 0.09, 9.51], [-2.22, 4.72, 9.68], [-2.22, 3.19, 11.83], [-4.43, 1.73, 11.83], [-4.43, 0.0, 14.05], [-2.22, 4.65, 14.05], [-2.22, 3.19, 16.27], [-4.43, 1.73, 16.27], [-4.43, 0.0, 18.48], [-2.22, 4.65, 18.48], [-2.22, 3.19, 20.7], [-4.43, 1.73, 20.7], [-4.45, 6.38, 22.91], [-2.21, 4.69, 22.87], [-2.24, 3.25, 25.08], [-4.42, 1.74, 25.13], [-4.45, 6.32, 27.24], [-2.2, 4.62, 27.29], [-19.94, 2.78, 7.96], [-0.0, 1.64, 7.17], [-22.15, 0.09, 9.51], [-19.94, 4.72, 9.68], [-19.94, 3.19, 11.83], [0.0, 1.73, 11.83], [0.0, 0.0, 14.05], [-19.94, 4.65, 14.05], [-19.94, 3.19, 16.27], [0.0, 1.73, 16.27], [0.0, 0.0, 18.48], [-19.94, 4.65, 18.48], [-19.94, 3.19, 20.7], [0.0, 1.73, 20.7], [-22.14, 0.03, 22.92], [-19.92, 4.7, 22.88], [-19.88, 3.29, 25.12], [-22.13, 1.86, 25.08], [-22.14, 6.16, 26.84], [-19.88, 4.69, 27.32], [-20.22, 4.55, 46.62], [-16.26, 4.55, 46.62], [-20.14, 0.28, 45.96], [-16.35, 0.28, 45.96], [-21.94, 1.62, 45.77], [-21.93, 3.8, 45.61], [-18.24, 3.82, 45.38], [-18.25, 1.29, 45.3], [-21.93, 4.44, 43.54], [-21.94, 0.56, 43.5], [-18.24, 0.6, 43.27], [-18.24, 4.84, 43.15], [-20.1, 3.72, 42.37], [-16.38, 3.72, 42.37], [-19.96, 1.42, 42.28], [-16.53, 1.42, 42.28], [-20.22, 4.61, 40.23], [-16.25, 4.61, 40.23], [-20.09, 0.53, 40.15], [-16.42, 0.54, 40.14], [-21.94, 1.64, 39.32], [-21.93, 3.8, 39.22], [-18.24, 3.77, 39.04], [-18.25, 1.28, 38.98], [-21.94, 4.47, 37.19], [-21.93, 0.58, 37.13], [-18.24, 0.6, 36.95], [-18.24, 4.83, 36.84], [-20.11, 3.74, 36.02], [-16.4, 3.71, 36.02], [-19.94, 1.42, 35.94], [-16.53, 1.41, 35.94], [-20.24, 4.61, 33.86], [-16.25, 4.59, 33.86], [-20.09, 0.53, 33.79], [-16.37, 0.51, 33.8], [-21.94, 1.66, 32.99], [-21.95, 3.81, 32.82], [-18.25, 3.75, 32.68], [-18.22, 1.27, 32.66], [-21.97, 4.45, 30.78], [-21.94, 0.58, 30.81], [-18.29, 0.63, 30.61], [-18.17, 4.84, 30.52], [-20.03, 3.69, 29.75], [-16.35, 3.68, 29.64], [-19.98, 1.41, 29.59], [-16.61, 1.4, 29.5], [-12.84, 4.55, 46.62], [-8.88, 4.55, 46.62], [-12.76, 0.28, 45.96], [-8.97, 0.28, 45.96], [-14.55, 1.62, 45.77], [-14.55, 3.8, 45.61], [-10.86, 3.82, 45.38], [-10.86, 1.29, 45.3], [-14.55, 4.44, 43.54], [-14.55, 0.56, 43.5], [-10.86, 0.6, 43.27], [-10.86, 4.84, 43.15], [-12.72, 3.72, 42.37], [-8.99, 3.72, 42.37], [-12.58, 1.42, 42.28], [-9.14, 1.42, 42.28], [-12.84, 4.61, 40.23], [-8.87, 4.61, 40.23], [-12.71, 0.53, 40.15], [-9.04, 0.54, 40.14], [-14.55, 1.64, 39.32], [-14.55, 3.8, 39.22], [-10.85, 3.77, 39.04], [-10.87, 1.28, 38.98], [-14.56, 4.47, 37.19], [-14.54, 0.58, 37.13], [-10.85, 0.6, 36.95], [-10.86, 4.83, 36.84], [-12.73, 3.74, 36.02], [-9.02, 3.71, 36.02], [-12.56, 1.42, 35.94], [-9.14, 1.41, 35.94], [-12.87, 4.62, 33.91], [-8.85, 4.63, 33.93], [-12.71, 0.53, 33.8], [-9.01, 0.54, 33.8], [-14.54, 1.63, 32.93], [-14.54, 3.79, 32.84], [-10.86, 3.74, 32.86], [-10.86, 1.28, 32.63], [-14.47, 4.42, 30.8], [-14.64, 0.54, 30.74], [-10.87, 0.58, 30.61], [-10.84, 4.82, 30.69], [-12.52, 3.6, 29.72], [-9.08, 3.55, 29.99], [-12.6, 1.32, 29.54], [-9.15, 1.34, 29.54], [-5.46, 4.55, 46.62], [-1.49, 4.55, 46.62], [-5.37, 0.28, 45.96], [-1.58, 0.28, 45.96], [-7.17, 1.62, 45.77], [-7.17, 3.8, 45.61], [-3.47, 3.82, 45.38], [-3.48, 1.29, 45.3], [-7.16, 4.44, 43.54], [-7.17, 0.56, 43.5], [-3.47, 0.6, 43.27], [-3.47, 4.84, 43.15], [-5.33, 3.72, 42.37], [-1.61, 3.72, 42.37], [-5.19, 1.42, 42.28], [-1.76, 1.42, 42.28], [-5.46, 4.61, 40.23], [-1.48, 4.61, 40.23], [-5.32, 0.53, 40.15], [-1.65, 0.54, 40.14], [-7.17, 1.64, 39.32], [-7.16, 3.8, 39.22], [-3.47, 3.77, 39.04], [-3.48, 1.28, 38.98], [-7.18, 4.47, 37.19], [-7.16, 0.58, 37.13], [-3.47, 0.6, 36.95], [-3.48, 4.83, 36.84], [-5.34, 3.74, 36.02], [-1.63, 3.71, 36.02], [-5.17, 1.42, 35.94], [-1.76, 1.41, 35.94], [-5.45, 4.61, 33.89], [-1.49, 4.61, 33.87], [-5.33, 0.52, 33.8], [-1.64, 0.53, 33.79], [-7.17, 1.64, 32.95], [-7.16, 3.8, 32.9], [-3.46, 3.76, 32.69], [-3.49, 1.28, 32.63], [-7.19, 4.46, 30.87], [-7.1, 0.58, 30.74], [-3.43, 0.62, 30.59], [-3.6, 4.84, 30.53], [-5.4, 3.68, 29.6], [-1.76, 3.67, 29.74], [-5.12, 1.4, 29.49], [-1.74, 1.39, 29.57]], "largest_force_eV_per_A": 0.019}, "run_times": ["structure search with the learned potential PET-MAD and D3 (244 atoms): 335 s on 16 vCPUs (AMD EPYC).", "r²SCAN+rVV10 potentials and edges of a bulk crystal in our DFT code, 2 runs (4 to 16 atoms): 5 to 19 s each on 16 vCPUs (AMD EPYC, Intel Xeon).", "HSE06 band edges of a bulk crystal in our DFT code, 2 runs (4 to 16 atoms): 8 to 22 s each on 16 vCPUs (AMD EPYC, Intel Xeon).", "r²SCAN+rVV10 relaxation of a slab in our DFT code, 2 runs (244 atoms): 694 to 923 s each on 60 vCPUs (Intel Xeon).", "r²SCAN+rVV10 single point of a slab in our DFT code, 2 runs (244 atoms): 408 to 433 s each on 60 vCPUs (Intel Xeon).", "r²SCAN+rVV10 relaxation of a slab in our DFT code, 3 runs (100 to 144 atoms): 109 to 213 s each on 16 vCPUs (AMD EPYC).", "r²SCAN+rVV10 single point of a slab in our DFT code, 3 runs (100 to 144 atoms): 91 to 204 s each on 16 vCPUs (AMD EPYC, Intel Xeon)."]}